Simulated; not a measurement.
{"formula": "Cs3Mn2H9", "space_group": "P6_3/mmc", "property": "Bader charges", "method": {"name": "r²SCAN, with Bader's analysis of the density", "program": "our DFT code", "known_error": "In our tests on over 100 crystals, our DFT code's and VASP's mean charges of an element differed by 0.01 e in the median, and by about 0.3 e at most, in perchlorates, where our DFT code's match a calculation with all the electrons."}, "notes": ["Sites are numbered by element in the order of the structure's list, and are given only where an element's atoms differ by 0.05 e or more.", "A Bader charge is not an oxidation state: in a salt it's usually smaller, and in an alloy it also counts how the atoms share the space.", "Our own script averages the atoms' charges, and gives any maximum of the density on a bond between two like atoms of a non-metal or metalloid to those atoms.", "The remaining notes are on the crystal's structure and ground state.", "r²SCAN can choose the wrong magnetic order, or give one to a crystal that really has none."], "caution": "The crystal's structure or ground state is in some doubt; see the notes after the results.", "values": {"mean_charges_e": {"Cs": 0.81, "Mn": 1.14, "H": -0.52}, "charges_of_unlike_sites_e": {"H1": -0.45, "H2": -0.56}, "mean_basin_volumes_Å3": {"Cs": 40.4, "Mn": 12.2, "H": 12.9}}, "structure": {"cell": {"a": 6.418, "c": 15.388}, "sites": [["Cs", "2b", 0, 0, 0.25], ["Cs", "4f", "1/3", "2/3", 0.0766], ["Mn", "4f", "1/3", "2/3", 0.6629], ["H", "6h", 0.5596, 0.1192, 0.25], ["H", "12k", 0.1993, 0.3986, 0.6094]], "relaxed_in": "r²SCAN", "starting_structure": "a guess, made by putting other elements into another crystal's structure, and relaxing or resizing it with learned potentials"}, "ground_state": {"method": "r²SCAN", "program": "our DFT code", "energy_above_hull_meV_per_atom": 0, "magnetic_order": "antiferromagnetic"}, "notes_on_the_results": {"notes": ["The basins leave out 5% of the cell, where the density is under 0.001 electrons per bohr³.", "The remaining notes are on the crystal's structure and ground state.", "Without a U, the gap in r²SCAN of a compound with moments on an open d shell can be several times too narrow."]}, "run_times": {"this_property": ["Our DFT code, r²SCAN single point with Bader charges (56 atoms, 36 k-points, spin-polarised): 31 s on 16 vCPUs (AMD EPYC)."]}}